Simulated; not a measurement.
{"material": "amorphous Si₆₉Ta₂₂Al₉ oxynitride with 19% N", "family": "silicate, aluminate and oxynitride glasses", "design": {"Al": 9, "Mg": 0, "Sr": 0, "La": 0, "Y": 0, "Sc": 0, "Ta": 22, "Ti": 0, "nitrogen": 19}, "nominal_atomic_percent": {"Si": 23.91, "Ta": 7.62, "Al": 3.12, "O": 52.93, "N": 12.42}, "method": "One small cell of this glass, which a learned potential quenched from the melt. r²SCAN in the DFT code relaxed the atoms without spin, in a cell whose volume the potential had set, and HSE06 was run on the result. A gap lies between a cell's highest filled and lowest empty levels at Γ, so tail and defect states count. The formation energy is from the elements' crystals and O₂ and N₂ molecules, with no correction. The quench is many orders of magnitude faster than any real melt's, and the glass has no hydrogen or pores, so a deposited film may be denser or lighter. This composition may crystallise, unmix or lose nitrogen when it is really melted.", "check_against_measurements": "None of these values has been checked against measurements.", "atoms_in_the_cell": {"Al": 2, "N": 10, "O": 41, "Si": 19, "Ta": 6}, "shows_crystalline_order": false, "formation_energy_ev_per_atom": -2.497, "r2scan_gap_ev": 2.689, "hse06_gap_ev": 3.649, "relaxation": {"converged": true, "steps": 7, "energy_change_ev": -0.193, "largest_force_left_ev_per_angstrom": 0.064}, "structure_from_the_learned_potential": {"cubic_cell_side_angstrom": 10.403, "positions_angstrom": {"Al": [[4.312, 7.959, 6.897], [6.629, 1.168, 7.284]], "N": [[9.153, 5.211, 9.856], [0.898, 5.024, 1.325], [8.967, 5.778, 4.582], [7.795, 3.269, 3.758], [1.465, 5.296, 7.043], [4.001, 4.313, 8.044], [9.512, 0.992, 4.146], [5.752, 8.228, 2.067], [1.995, 0.087, 7.756], [6.889, 5.39, 8.787]], "O": [[9.35, 8.565, 4.699], [2.973, 7.66, 1.169], [3.7, 4.475, 4.77], [0.547, 7.894, 7.689], [7.451, 10.323, 8.151], [1.316, 3.777, 9.193], [3.093, 7.391, 7.991], [4.038, 6.456, 3.123], [8.28, 7.472, 2.633], [10.352, 8.11, 0.52], [6.94, 3.588, 0.691], [8.478, 1.623, 1.721], [6.527, 5.756, 3.415], [8.087, 9.439, 1.013], [6.57, 2.746, 8.046], [1.253, 6.285, 9.588], [0.868, 4.493, 4.133], [9.971, 10.319, 9.672], [4.867, 0.989, 7.159], [7.363, 1.424, 5.744], [6.948, 6.128, 0.879], [2.221, 2.633, 6.991], [6.639, 4.663, 5.814], [9.822, 10.36, 6.518], [4.722, 6.676, 5.779], [9.472, 3.162, 5.889], [9.212, 5.788, 7.171], [5.81, 8.37, 7.544], [1.259, 9.713, 4.709], [3.374, 9.033, 3.286], [5.175, 2.836, 3.099], [0.44, 7.221, 3.016], [6.077, 0.624, 1.663], [0.375, 2.573, 2.28], [3.344, 1.775, 4.703], [2.381, 7.152, 4.905], [8.14, 7.798, 8.709], [2.731, 3.446, 2.63], [6.04, 9.153, 9.99], [3.553, 9.315, 5.881], [0.042, 10.342, 1.851]], "Si": [[0.446, 4.858, 10.047], [10.058, 9.998, 4.953], [8.413, 6.181, 8.498], [7.48, 4.94, 10.349], [1.184, 3.909, 2.629], [2.35, 4.002, 7.854], [3.714, 6.107, 4.688], [9.636, 9.566, 0.668], [8.498, 2.184, 4.935], [1.651, 6.731, 7.996], [3.747, 3.109, 3.842], [7.468, 4.865, 4.411], [6.461, 9.53, 1.1], [4.099, 7.898, 2.363], [9.369, 7.228, 3.778], [9.844, 1.302, 2.509], [6.87, 8.902, 8.59], [6.838, 6.882, 2.278], [2.582, 8.782, 4.676]], "Ta": [[5.811, 4.337, 7.541], [0.346, 9.754, 8.021], [1.205, 6.988, 1.31], [10.287, 4.845, 5.793], [6.797, 2.404, 2.157], [3.175, 1.017, 6.529]]}}, "structure_relaxed_by_dft": {"cubic_cell_side_angstrom": 10.403, "positions_angstrom": {"Al": [[4.312, 7.929, 6.94], [6.592, 1.208, 7.309]], "N": [[9.157, 5.217, 9.811], [0.88, 5.028, 1.311], [8.987, 5.773, 4.552], [7.798, 3.239, 3.739], [1.447, 5.291, 7.06], [3.992, 4.356, 8.058], [9.547, 1.013, 4.178], [5.768, 8.23, 2.074], [1.951, 0.06, 7.775], [6.884, 5.43, 8.778]], "O": [[9.412, 8.566, 4.65], [2.976, 7.64, 1.219], [3.683, 4.454, 4.772], [0.547, 7.895, 7.7], [7.407, 10.351, 8.168], [1.308, 3.755, 9.198], [3.09, 7.406, 8.042], [4.083, 6.458, 3.176], [8.312, 7.477, 2.602], [10.38, 8.168, 0.479], [6.965, 3.585, 0.664], [8.447, 1.584, 1.77], [6.565, 5.735, 3.379], [8.091, 9.446, 1.003], [6.478, 2.803, 8.003], [1.248, 6.289, 9.601], [0.858, 4.449, 4.129], [9.971, 10.385, 9.687], [4.806, 0.969, 7.193], [7.37, 1.438, 5.776], [6.972, 6.138, 0.863], [2.25, 2.617, 6.999], [6.677, 4.644, 5.785], [9.787, 10.317, 6.517], [4.7, 6.584, 5.874], [9.462, 3.181, 5.91], [9.188, 5.786, 7.13], [5.833, 8.347, 7.528], [1.304, 9.733, 4.756], [3.398, 9.018, 3.316], [5.157, 2.876, 3.063], [0.468, 7.204, 2.976], [6.06, 0.629, 1.623], [0.35, 2.582, 2.242], [3.359, 1.785, 4.713], [2.396, 7.142, 4.929], [8.156, 7.818, 8.686], [2.715, 3.435, 2.61], [6.027, 9.127, 9.99], [3.572, 9.289, 5.911], [0.032, 10.342, 1.886]], "Si": [[0.442, 4.847, 10.032], [10.092, 9.998, 4.962], [8.411, 6.196, 8.461], [7.485, 4.947, 10.319], [1.172, 3.911, 2.613], [2.366, 3.989, 7.868], [3.718, 6.078, 4.725], [9.642, 9.618, 0.661], [8.492, 2.184, 4.946], [1.66, 6.739, 7.999], [3.732, 3.1, 3.825], [7.482, 4.848, 4.391], [6.467, 9.539, 1.08], [4.12, 7.885, 2.402], [9.386, 7.218, 3.755], [9.838, 1.309, 2.527], [6.864, 8.902, 8.587], [6.854, 6.88, 2.266], [2.604, 8.761, 4.704]], "Ta": [[5.78, 4.424, 7.511], [0.31, 9.752, 8.038], [1.205, 7.004, 1.266], [10.296, 4.838, 5.8], [6.767, 2.408, 2.128], [3.14, 0.987, 6.522]]}}, "run_times": ["a learned potential's quench at 7 K/ps in LAMMPS, 4 melts to a run, 4 runs (398 to 401 atoms): 3,262 to 3,343 s each on 4 vCPUs (Intel Xeon).", "a learned potential's quench of 6 small cells in LAMMPS (78 atoms): 164 s on 4 vCPUs (Intel Xeon).", "r²SCAN relaxation, 6 runs (78 atoms): 30 to 196 s each on 16 vCPUs (AMD EPYC, Intel Xeon).", "r²SCAN single point, 6 runs (78 atoms): 5 to 26 s each on 16 vCPUs (AMD EPYC, Intel Xeon).", "HSE06 single point, 6 runs (78 atoms): 14 to 27 s each on 16 vCPUs (AMD EPYC, Intel Xeon)."]}